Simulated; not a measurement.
{"property": "nucleation of a metal on a surface: a small cluster, flat against heaped", "metal": "Rh", "atoms": 6, "substrate": "bare TiN(100)", "series": ["Rh clusters on bare TiN(100), by the number of atoms", "Clusters of 6 atoms on bare TiN(100), by the metal", "Clusters of 6 Rh atoms, by the substrate"], "slab": "The slab was cut from the bulk crystal, with 4 atomic layers. The lowest 2 are held at the bulk's places. Its cell has 104 atoms. ", "method": "Plane-wave PAW DFT, with a dipole correction, a 3×3 k-mesh and 0.15 eV of Gaussian smearing, from which the energies are extrapolated to none. r²SCAN+rVV10 (cutoff 510 eV) chose the structures. RPBE (510 eV) and PBEsol (510 eV) relaxed those again wherever they give a value, with no wider search. All are on r²SCAN+rVV10's lattice. In the DFT code each final energy had a search for lower electronic states with collinear spins, which doesn't try every magnetic order. There is no spin–orbit, zero-point or thermal term, and no vibrations were calculated. The free atom is in each method's lowest state, which needn't be the real atom's.", "search": "The learned potentials PET-MAD-S v1.6.0 and PET-OMat-S v1.0.0 (with D3) and a third one relaxed 490 random, grown and altered starts, and any that split or came within 4.3 Å of its periodic image was dropped. r²SCAN+rVV10 at 450 eV on a 2×2 k-mesh shifted off Γ began to relax 24 of their low structures, and went on with 6, of which 3 had the full settings. A potential also chose some of the relaxations' steps, but every structure here ends on DFT's own forces (at most 0.06 eV/Å, or 0.08 in the other relaxed methods).", "definitions": "A cluster is heaped if an atom sits on top of others, or stands over 1.2 Å above one and clearly further from the slab, so an upright one counts. Any other is called flat, and can be tilted, puckered or even three-dimensional. Either may be a saddle. One under which a bond of the slab has parted counts apart, as reacted. Reactions, alloying and defects weren't searched for. But for their difference, the energies are of the lower of flat and heaped, and a positive binding is a gain.", "known_errors": "This method missed our own marks against measurements. In r²SCAN+rVV10, dimers' binding on metals had a median error of 47% (0.09 eV; always guessing the measured median gives 34%), too strong in 6 of 14, with the right sign in 10 of 11 changes over 0.1 eV. Lone atoms' binding, nearly all on metals, had a median error of 26% (0.53 eV; always guessing the measured median gives 15%), too strong in 21 of 26, with the right sign in 48 of 62 changes over 0.1 eV. Whether the flat cluster of six is the lower gave the observed wetting in 50 of 59 pairs, and wrongly said 'wets' in 9 and 'does not wet' in 0, while guessing that metals alone are wetted gets 50. No nitride, silica or passivated face was among these. A search of twice the effort from another seed, on 25 random pairs of this sort, ended over 0.1 eV lower for 8 of 129 structures and as much higher for 1 (by at most 1.2 eV, or 11% of that one's binding against free atoms). It found 6 forms that the first hadn't, and missed 3. With a denser mesh (and a metal one layer thicker) or a wider sheet, the binding per atom of 12 clusters of four against free atoms moved by at most 0.09 eV (2%). Heaped less flat moved by at most 0.11 eV (10% of its mean size), but for one case whose new search missed the lowest heap, by 2.0 eV.", "doubts": ["Some of these results are doubtful; see the notes after them."], "energies_eV": {"heaped less flat, for the whole cluster (positive if flat is lower)": {"r²SCAN+rVV10": -0.55, "RPBE": -0.73, "PBEsol": -0.86}, "binding per atom, against lone adatoms": {"r²SCAN+rVV10": 0.79, "RPBE": 0.68, "PBEsol": 0.87}, "binding of the last atom, against a lone adatom": {"r²SCAN+rVV10": 0.85, "RPBE": 0.66, "PBEsol": 0.88}, "energy per atom over the bulk metal": {"r²SCAN+rVV10": 1.23, "RPBE": 1.08, "PBEsol": 1.28}, "binding per atom, against free atoms": {"r²SCAN+rVV10": 4.55, "RPBE": 3.9, "PBEsol": 5.4}, "binding against two clusters, of 4 and 2 atoms": {"r²SCAN+rVV10": 1.75, "RPBE": 1.48, "PBEsol": 1.93}, "binding against two clusters, of 3 and 3 atoms": {"r²SCAN+rVV10": 1.81, "RPBE": 1.76, "PBEsol": 1.98}}, "agreement_on_the_sign": {"heaped less flat, for the whole cluster (positive if flat is lower)": "all 3 methods agree", "binding per atom, against lone adatoms": "all 3 methods agree"}, "structures_in_r²SCAN+rVV10": {"surface_cell_ang": [[10.77, 0.0], [0.0, 10.77]], "flat": {"shape": "planar", "raised_atoms": 0, "distances_between_neighbours_ang": [2.52, 2.57, 2.62, 2.64, 2.66, 2.69, 2.78, 2.82, 2.87], "each_atom's_nearest_in_the_slab_ang": ["Ti 2.55, Ti 2.67, N 2.77", "Ti 2.50, Ti 2.61, N 2.77, N 2.81", "N 1.99", "N 2.07", "N 1.96", "N 1.99"], "heights_over_the_clean_slab's_highest_atom_but_H_ang": [2.21, 2.18, 1.79, 1.85, 1.77, 1.75], "largest_move_of_a_slab_atom_but_H_ang": 0.28, "bader_charge_e": -1.79, "atoms'_Hirshfeld_moments_muB": [0.0, 0.0, 0.0, 0.0, 0.0, 0.0], "moment_of_the_cell_muB": 0.0, "work_function_eV": 4.14, "binding_within_the_cluster_lifted_off_and_frozen_eV": 13.32, "binding_of_that_frozen_cluster_to_the_slab_eV": 13.45, "distance_to_its_periodic_image_ang": 5.3, "atoms_from_its_middle_ang": ["Rh -0.18 0.33 0.29", "Rh -1.65 -1.79 0.25", "Rh 1.00 -1.97 -0.14", "Rh -2.79 0.59 -0.07", "Rh 2.65 0.32 -0.15", "Rh 0.96 2.52 -0.17"], "nearest_slab_atoms_ang": ["N 3.22 0.24 -2.03", "N 0.68 1.92 -2.05", "N 1.54 -2.29 -2.03", "N -3.49 1.11 -1.95", "Ti -1.35 1.48 -1.82", "Ti -3.00 -1.05 -1.85", "Ti 1.02 -0.18 -1.91", "Ti -0.61 -2.67 -1.85", "Ti 0.21 4.04 -1.99", "Ti 2.82 2.35 -1.94", "N -2.66 -3.11 -1.96", "N -0.97 -0.59 -2.20", "N 2.36 4.41 -1.95", "Ti 3.61 -1.86 -1.97", "Ti 1.94 -4.33 -2.03", "Ti 5.26 0.65 -1.99"]}, "heaped": {"shape": "three-dimensional", "raised_atoms": 1, "distances_between_neighbours_ang": [2.55, 2.57, 2.57, 2.59, 2.6, 2.65, 2.67, 2.68, 2.69], "each_atom's_nearest_in_the_slab_ang": ["N 1.98", "N 1.98", "N 1.98", "N 1.96", "N 1.96", "Ti 3.57"], "heights_over_the_clean_slab's_highest_atom_but_H_ang": [1.79, 1.79, 1.78, 1.76, 1.75, 3.54], "largest_move_of_a_slab_atom_but_H_ang": 0.18, "bader_charge_e": -1.6, "atoms'_Hirshfeld_moments_muB": [0.0, 0.0, 0.0, 0.0, 0.0, 0.0], "moment_of_the_cell_muB": 0.0, "work_function_eV": 3.98, "binding_within_the_cluster_lifted_off_and_frozen_eV": 14.02, "binding_of_that_frozen_cluster_to_the_slab_eV": 13.3, "distance_to_its_periodic_image_ang": 4.9, "atoms_from_its_middle_ang": ["Rh -0.63 1.14 -0.28", "Rh -1.97 -1.07 -0.28", "Rh 1.66 -0.25 -0.29", "Rh 0.24 -2.53 -0.30", "Rh 0.86 3.39 -0.32", "Rh -0.16 -0.67 1.47"], "nearest_slab_atoms_ang": ["N 1.19 3.88 -2.18", "N 0.33 -2.85 -2.24", "N -2.23 -1.15 -2.24", "N -0.54 1.38 -2.24", "N 2.02 -0.30 -2.24", "Ti 1.63 1.77 -2.06", "Ti -1.00 3.42 -2.08", "Ti -0.11 -0.73 -2.10", "Ti -2.65 0.96 -2.08", "Ti -1.80 -3.26 -2.09", "Ti 2.43 -2.40 -2.10", "Ti 0.73 -4.86 -2.09", "Ti -4.26 -1.55 -2.16", "Ti 4.06 0.11 -2.17", "Ti 3.25 4.28 -2.20"]}}, "lone_adatom": {"binding_against_the_free_atom_eV": {"r²SCAN+rVV10": 3.77, "RPBE": 3.22, "PBEsol": 4.53}, "in_r²SCAN+rVV10": {"each_atom's_nearest_in_the_slab_ang": ["N 1.91"], "heights_over_the_clean_slab's_highest_atom_but_H_ang": [1.73], "largest_move_of_a_slab_atom_but_H_ang": 0.18, "bader_charge_e": -0.45, "atoms'_Hirshfeld_moments_muB": [0.0], "moment_of_the_cell_muB": 0.0, "work_function_eV": 2.91}}, "free_atom's_unpaired_electrons": {"r²SCAN+rVV10": 3.0, "RPBE": 3.0, "PBEsol": 3.0}, "bulk_metal_cohesive_energy_eV": {"r²SCAN+rVV10": 5.79, "RPBE": 4.99, "PBEsol": 6.67}, "clean_slab_in_r²SCAN+rVV10": {"work_function_eV": 2.77}, "other_runs": "Those of the lone adatom, the clean slab and the other references are in this pair's record of two atoms, and each smaller cluster's in its own.", "notes_on_the_results": {"doubts": ["With 6 Rh a learned potential gave a lower structure that came too near its periodic image, such as an endless chain, so a larger cell may hold a lower and longer shape."]}, "run_times": ["relaxations with a learned potential, and not DFT, 5 runs (110 atoms): 1 to 21 s each on one shared H100.", "search for a cluster's structures on the learned potential PET-MAD-S v1.6.0 (110 atoms): 464 s on 8 vCPUs (AMD EPYC).", "search for a cluster's structures on the learned potential PET-OMat-S v1.0.0 (110 atoms): 451 s on 8 vCPUs (AMD EPYC).", "r²SCAN+rVV10 points of a first look at a cluster, in the DFT code, 9 runs (110 atoms): 153 to 526 s each on 16 vCPUs (AMD EPYC, Intel Xeon).", "r²SCAN+rVV10 points of a first look at a cluster (first steps chosen on PET-MAD-S v1.6.0, corrected to them), in the DFT code, 8 runs (110 atoms): 197 to 425 s each on 16 vCPUs (AMD EPYC, Intel Xeon).", "r²SCAN+rVV10 points of a first look at a cluster (first steps chosen on PET-OMat-S v1.0.0, corrected to them), in the DFT code, 7 runs (110 atoms): 191 to 366 s each on 16 vCPUs (AMD EPYC, Intel Xeon).", "r²SCAN+rVV10 points that relax a cluster (first steps chosen on PET-MAD-S v1.6.0, corrected to them), in the DFT code (110 atoms): 242 s on 8 vCPUs (AMD EPYC).", "r²SCAN+rVV10 points that relax a cluster, with the search for lower states (first steps chosen on PET-OMat-S v1.0.0, corrected to them), in the DFT code, 2 runs (110 atoms): 619 to 649 s each on 32 vCPUs (AMD EPYC, Intel Xeon).", "r²SCAN+rVV10 points that relax a cluster, with the search for lower states (first steps chosen on PET-MAD-S v1.6.0, corrected to them), in the DFT code (110 atoms): 907 s on 32 vCPUs (Intel Xeon).", "RPBE points that relax a cluster, with the search for lower states (first steps chosen on PET-OMat-S v1.0.0, corrected to them), in the DFT code, 2 runs (110 atoms): 361 to 418 s each on 32 vCPUs (AMD EPYC).", "PBEsol points that relax a cluster, with the search for lower states (first steps chosen on PET-OMat-S v1.0.0, corrected to them), in the DFT code, 2 runs (110 atoms): 356 to 417 s each on 32 vCPUs (AMD EPYC, Intel Xeon).", "r²SCAN+rVV10 single points of a cluster lifted off its slab, with the search for lower states, in the DFT code, 2 runs (6 atoms): 511 to 745 s each on 8 vCPUs (AMD EPYC)."]}